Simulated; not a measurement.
{"formula": "Mn3B", "space_group": "I-4", "property": "Bader charges", "method": {"name": "r²SCAN, with Bader's analysis of the density", "program": "our DFT code", "known_error": "In our tests on over 100 crystals, our DFT code's and VASP's mean charges of an element differed by 0.01 e in the median, and by about 0.3 e at most, in perchlorates, where our DFT code's match a calculation with all the electrons."}, "notes": ["Sites are numbered by element in the order of the structure's list, and are given only where an element's atoms differ by 0.05 e or more.", "A range is over the atoms of one site, which the magnetic order or its distortion makes unlike.", "A Bader charge is not an oxidation state: in a salt it's usually smaller, and in an alloy it also counts how the atoms share the space.", "Our own script averages the atoms' charges, and gives any maximum of the density on a bond between two like atoms of a non-metal or metalloid to those atoms.", "Electrons between the atoms, as in an electride, count as an atom's unless the density has a maximum there.", "The remaining notes are on the crystal's structure and ground state.", "A non-collinear magnetic order, of which none was calculated, may be lower.", "r²SCAN can give a metal moments that are too large, or that the real one lacks, and can choose the wrong order."], "caution": "The crystal's structure or ground state is in some doubt; see the notes after the results.", "values": {"mean_charges_e": {"Mn": 0.35, "B": -1.06}, "charges_of_unlike_sites_e": {"Mn1": 0.48, "Mn2": {"from": 0.25, "to": 0.37}, "Mn3": {"from": 0.24, "to": 0.32}}, "mean_basin_volumes_Å3": {"Mn": 10.4, "B": 9.6}}, "structure": {"cell": {"a": 8.713, "c": 4.301}, "sites": [["Mn", "8g", 0.0207, 0.1409, 0.2365], ["Mn", "8g", 0.0843, 0.6034, 1.0056], ["Mn", "8g", 0.1801, 0.7188, 0.5153], ["B", "8g", 0.0372, 0.2072, 0.7371]], "relaxed_in": "r²SCAN", "starting_structure": "a guess, made by putting other elements into another crystal's structure, and relaxing or resizing it with learned potentials"}, "ground_state": {"method": "r²SCAN", "program": "our DFT code", "energy_above_hull_meV_per_atom": 88, "magnetic_order": "antiferromagnetic", "kind_of_order_is_decided_in_this_method": false}, "notes_on_the_results": {"notes": ["The remaining notes are on the crystal's structure and ground state.", "Another structure of this formula, one built by analogy with a form of Tc₃B, in space group Cmcm, lies 70 meV per atom below the crystal.", "The magnetic order is undecided, since the lowest states are too close to rank with confidence.", "In its magnetic order, a distortion strains the crystal by up to 0.6% and shifts atoms by up to 0.05 Å, which is averaged out in the structure that is given."]}, "run_times": {"this_property": ["Our DFT code, r²SCAN single point with Bader charges (16 atoms, 576 k-points, spin-polarised): 5.3 min on 16 vCPUs (AMD EPYC)."]}}